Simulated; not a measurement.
{"material": "amorphous Si₇₃Y₂₇ oxynitride with 32% N", "family": "silicate, aluminate and oxynitride glasses", "design": {"Al": 0, "Mg": 0, "Sr": 0, "La": 0, "Y": 27, "Sc": 0, "Ta": 0, "Ti": 0, "nitrogen": 32}, "nominal_atomic_percent": {"Si": 27.99, "Y": 10.35, "O": 41.92, "N": 19.73}, "method": "One small cell of this glass, which a learned potential quenched from the melt. r²SCAN in the DFT code relaxed the atoms without spin, in a cell whose volume the potential had set, and HSE06 was run on the result. A gap lies between a cell's highest filled and lowest empty levels at Γ, so tail and defect states count. The formation energy is from the elements' crystals and O₂ and N₂ molecules, with no correction. The quench is many orders of magnitude faster than any real melt's, and the glass has no hydrogen or pores, so a deposited film may be denser or lighter. This composition may crystallise, unmix or lose nitrogen when it is really melted.", "check_against_measurements": "None of these values has been checked against measurements.", "atoms_in_the_cell": {"N": 16, "O": 32, "Si": 22, "Y": 8}, "shows_crystalline_order": false, "formation_energy_ev_per_atom": -2.464, "r2scan_gap_ev": 3.553, "hse06_gap_ev": 4.529, "relaxation": {"converged": true, "steps": 8, "energy_change_ev": -0.124, "largest_force_left_ev_per_angstrom": 0.016}, "structure_from_the_learned_potential": {"cubic_cell_side_angstrom": 10.047, "positions_angstrom": {"N": [[6.163, 0.831, 1.119], [5.646, 4.727, 1.84], [3.334, 0.239, 7.631], [3.114, 1.257, 4.851], [1.087, 1.297, 9.126], [9.968, 6.915, 9.31], [7.074, 0.176, 3.984], [9.903, 3.32, 7.4], [4.116, 3.975, 5.238], [8.272, 2.061, 9.401], [5.512, 9.132, 6.256], [8.98, 5.35, 5.484], [5.583, 2.404, 3.611], [2.244, 6.031, 0.765], [1.677, 8.648, 9.492], [6.326, 5.262, 4.491]], "O": [[2.473, 6.397, 8.159], [6.632, 5.986, 6.971], [7.92, 3.488, 3.289], [2.058, 7.773, 5.891], [5.18, 1.846, 6.374], [4.885, 8.349, 0.423], [4.661, 9.88, 2.702], [0.161, 3.131, 4.737], [1.288, 3.922, 9.483], [2.567, 8.263, 2.585], [2.394, 2.641, 7.212], [5.976, 0.543, 8.557], [8.177, 4.758, 8.967], [8.251, 10.012, 6.171], [0.944, 0.476, 6.244], [4.117, 6.695, 3.908], [4.108, 6.177, 6.366], [3.531, 3.596, 0.637], [1.366, 3.836, 2.183], [9.082, 9.695, 9.636], [7.371, 7.135, 9.64], [7.66, 7.694, 5.212], [9.978, 1.376, 1.55], [3.459, 0.505, 0.306], [8.787, 5.592, 1.338], [0.776, 9.646, 3.761], [7.323, 3.123, 7.049], [5.759, 2.977, 9.484], [10.021, 8.406, 1.565], [1.541, 5.124, 6.061], [4.973, 5.361, 9.28], [0.357, 7.114, 3.752]], "Si": [[2.376, 1.146, 6.439], [6.369, 4.008, 3.196], [8.423, 3.351, 8.246], [8.558, 6.073, 9.879], [2.395, 0.121, 9.141], [4.647, 5.505, 4.87], [1.204, 2.799, 8.323], [0.966, 8.299, 2.82], [4.412, 2.388, 4.904], [7.008, 9.252, 5.381], [7.469, 6.038, 5.568], [0.01, 8.489, 10.006], [2.456, 6.36, 6.56], [6.633, 1.567, 9.691], [2.077, 4.348, 0.797], [6.044, 0.876, 2.887], [0.123, 4.286, 5.985], [1.651, 6.87, 9.462], [9.631, 1.16, 0.004], [5.048, 4.166, 0.388], [4.743, 9.858, 1.01], [5.016, 0.405, 7.219]], "Y": [[8.047, 2.056, 5.184], [1.185, 1.799, 3.253], [3.569, 8.868, 4.558], [10.018, 8.666, 5.585], [9.67, 5.055, 3.12], [5.727, 7.376, 8.453], [5.353, 4.109, 7.343], [4.109, 6.731, 1.733]]}}, "structure_relaxed_by_dft": {"cubic_cell_side_angstrom": 10.047, "positions_angstrom": {"N": [[6.159, 0.846, 1.121], [5.646, 4.739, 1.84], [3.35, 0.262, 7.639], [3.123, 1.256, 4.858], [1.088, 1.295, 9.134], [9.967, 6.917, 9.309], [7.038, 0.168, 3.99], [9.902, 3.323, 7.415], [4.074, 3.964, 5.244], [8.281, 2.078, 9.426], [5.522, 9.13, 6.259], [8.948, 5.301, 5.485], [5.613, 2.414, 3.624], [2.26, 6.024, 0.758], [1.688, 8.643, 9.474], [6.302, 5.235, 4.513]], "O": [[2.448, 6.351, 8.155], [6.634, 5.981, 6.989], [7.93, 3.51, 3.264], [2.067, 7.764, 5.913], [5.208, 1.853, 6.357], [4.863, 8.38, 0.4], [4.645, 9.899, 2.685], [0.175, 3.117, 4.739], [1.299, 3.934, 9.478], [2.566, 8.238, 2.554], [2.388, 2.643, 7.213], [5.988, 0.558, 8.555], [8.18, 4.771, 8.987], [8.26, 10.016, 6.152], [0.969, 0.441, 6.28], [4.107, 6.685, 3.902], [4.108, 6.161, 6.36], [3.544, 3.581, 0.652], [1.394, 3.822, 2.18], [9.09, 9.695, 9.615], [7.384, 7.161, 9.659], [7.665, 7.681, 5.237], [9.982, 1.36, 1.552], [3.442, 0.531, 0.313], [8.789, 5.633, 1.357], [0.876, 9.629, 3.779], [7.305, 3.147, 7.078], [5.758, 2.979, 9.483], [10.044, 8.437, 1.55], [1.517, 5.127, 6.033], [4.968, 5.36, 9.296], [0.347, 7.128, 3.754]], "Si": [[2.382, 1.15, 6.436], [6.386, 4.034, 3.184], [8.417, 3.369, 8.257], [8.558, 6.076, 9.892], [2.396, 0.117, 9.134], [4.621, 5.49, 4.867], [1.209, 2.797, 8.33], [0.961, 8.284, 2.81], [4.419, 2.388, 4.897], [7.018, 9.237, 5.384], [7.454, 6.018, 5.57], [0.025, 8.49, 9.986], [2.457, 6.336, 6.556], [6.647, 1.577, 9.695], [2.097, 4.341, 0.797], [6.028, 0.874, 2.883], [0.107, 4.271, 5.984], [1.657, 6.863, 9.46], [9.632, 1.145, 0.002], [5.055, 4.163, 0.394], [4.732, 9.88, 0.991], [5.031, 0.406, 7.213]], "Y": [[7.945, 2.075, 5.155], [1.196, 1.807, 3.24], [3.465, 8.869, 4.522], [10.027, 8.669, 5.598], [9.681, 5.056, 3.115], [5.759, 7.365, 8.456], [5.325, 4.108, 7.35], [4.122, 6.748, 1.72]]}}, "run_times": ["a learned potential's quench at 7 K/ps in LAMMPS, 4 melts to a run, 4 runs (399 atoms): 4,388 to 5,179 s each on 4 vCPUs (AMD EPYC).", "a learned potential's quench of 6 small cells in LAMMPS (81 atoms): 255 s on 4 vCPUs (AMD EPYC).", "r²SCAN relaxation, 6 runs (78 to 81 atoms): 38 to 63 s each on 16 vCPUs (AMD EPYC, Intel Xeon).", "r²SCAN single point, 6 runs (78 to 81 atoms): 6 to 14 s each on 16 vCPUs (AMD EPYC, Intel Xeon).", "HSE06 single point, 6 runs (78 to 81 atoms): 14 to 34 s each on 16 vCPUs (Intel Xeon)."]}